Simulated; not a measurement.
{"what": "One Ar atom of 50 eV hits bare Si(100), with buckled dimers (p(2×2)), after adding 10.2 Cl per nm², along the normal, as an ion from a plasma would", "aimed_at": "a point 0.1 Å from the middle of the widest gap between the top atoms", "series": "Other records change one of the energy, the projectile, the angle, the aim and the surface.", "method": "Born–Oppenheimer dynamics on r²SCAN forces from plane-wave PAW DFT in VASP, at a cutoff of 400 eV, with the PAW files Si_GW, H_GW, Cl_h and Ar_GW, the Γ point, Gaussian smearing of 0.08 eV and no dipole correction. Our script moved the atoms by velocity Verlet, with a varying time step. The slab was relaxed in r²SCAN, to forces of 0.03 eV/Å, and starts at rest, with no thermal or zero-point motion. The Ar arrives as a neutral atom with 50 eV far from the surface, and stands for an ion that has been neutralised on its way in. The atoms at the slab's back are on weak springs, with friction and a mass of at least 16 daltons, so that they take up the shock as a deep solid would. Atoms over 6.1 Å to the side of the first contact have a weaker friction, which takes up what would have spread sideways, unless the projectile has touched them or they're off their sites. Spin-polarised states are tried as atoms come loose. They're also tried every 70 steps while a bond is broken. If a trial's state is lower, and the atom or group that gains the moment is loose, that gets the difference back as motion, having been pulled back by too high a state. Otherwise the difference is lost. Whatever comes clear of the slab is taken out of the cell, and its energy is corrected for the rest of its way by calculating it and the slab apart. The run ends 60 fs after the last atom had 1 eV or was on its way out, or at a limit of time or steps. It goes on for up to 510 fs after the hardest collision while a halogen, or a projectile heavier than He, is driven in and most of the energy is potential, since it may then rebound. If a bond has changed, an atom other than H is over 2 Å from its place, or the slab has gained or lost an atom, it's then relaxed with its back held, which is a sudden quench. Any fall to another spin state that VASP made by itself, between trials, counts in the total's error.", "surface": "The slab was cut from the bulk crystal, with 7 atomic layers and an H-capped back. The lowest 2 layers and their H are held. The p(2×2) buckling stands in for the real face's closely related c(4×2). The modified layer is the lowest of 11,095 structures that a search on learned potentials tried, of which r²SCAN+rVV10 in our DFT code relaxed and ranked the best. It needn't be the form that a plasma leaves. For this impact it was repeated sideways, to 2 times the area and thickened by 2.7 Å of its crystal. The cell is Si₁₄₄Cl₂₄H₃₂, over 236 Å², and 15.7 Å thick. Here only 64 atoms count as its back, and the rest are free. Before the impact, as judged by distance, 24 of the cell's 24 Cl atoms are already bonded to the host (as 14 SiCl, 2 SiCl₂ and 2 SiCl₃).", "known_errors": "This is one trajectory, and no yield or mean. The first collision changes smoothly with the aim and the energy, but what leaves and what damage stays can change wholly with a shift of a few tenths of an Å, as a real surface's vibrations would bring. The surface is undamaged, where one under a plasma is soon disordered. The electrons stay in their ground state, so an ion's neutralisation energy and any heating of the electrons are left out. Along the part of its path that lies no more than 1 Å outside the slab, Lindhard and Scharff's formula puts the projectile's loss to them at 1.3 eV (3% of its energy), which is only a rough guide for so slow an atom. The usual cells' sizes and frictions were tested with the learned potential NEP89 and a ZBL repulsion, on 780 impacts of Ar at 25 to 75 eV on 13 surfaces, against cells of about 800 to 1,500 atoms, which for the amorphous ones were wider but no deeper. The projectile's fate was the same in 97%, and the energy that it kept differed by a mean 0.4% of the impact's. Where either cell lost an atom off its top, both lost as many in about 70%. The counts of broken bonds differed by 28% of their mean. This sort of impact hasn't been checked against measurements.", "depths": "Depths count down from the host's top, which is the highest atom of its own elements in the slab at rest, outside any loose molecule, and are negative above that. Bonds are judged by distance.", "first_atoms_near_the_line_of_flight_in_r²SCAN": [{"atom": "Cl", "depth_Å": 1.09, "off_the_line_by_Å": 0.29, "bonded_to": "1 Si", "its_shortest_bond_Å": 2.06, "Bader_charge_e": -0.73}, {"atom": "Si", "depth_Å": 2.99, "off_the_line_by_Å": 0.6, "bonded_to": "3 Si and 1 Cl", "its_shortest_bond_Å": 2.06, "Bader_charge_e": 0.73}, {"atom": "Si", "depth_Å": 4.34, "off_the_line_by_Å": 1.39, "bonded_to": "3 Si and 1 Cl", "its_shortest_bond_Å": 2.06, "Bader_charge_e": 0.54}, {"atom": "Si", "depth_Å": 6.97, "off_the_line_by_Å": 1.58, "bonded_to": "4 Si", "its_shortest_bond_Å": 2.34}], "outcome_in_r²SCAN": "The Ar is reflected, and keeps 0.27 eV (0.5% of its energy). Nothing else leaves within 530 fs. Once relaxed, atoms of the slab that have moved by over 1 Å: 3 Si and 1 Cl (the deepest began 8.3 Å beneath the host's top). The furthest move is 8.22 Å. Bonds between its remaining atoms that are broken: 7 Si–Si and 1 Si–Cl. New ones: 10 Si–Si and 1 Si–Cl (2.12 to 2.57 Å).", "the_trajectory_in_r²SCAN": {"fs": 530, "steps": 253, "the_projectile's_greatest_depth_Å": 0.48, "its_closest_approaches_Å": {"Cl": 1.36, "Si": 2.93}, "falls_to_a_lower_electronic_state": ["0.19 eV at 72 fs"], "what_came_clear": [{"what": "Ar", "through": "the top", "clear_after_fs": 395, "kinetic_energy_far_away_eV": 0.27, "degrees_from_the_normal": 21, "turned_by_degrees": 159, "cost_of_the_rest_of_its_way_when_taken_out_eV": 0.01}], "greatest_kinetic_energy_of_one_of_the_slab's_atoms_eV": {"Si": {"in_the_trajectory": 16.47, "from_a_head-on_collision_of_two_free_atoms": 48.48}, "Cl": {"in_the_trajectory": 33.74, "from_a_head-on_collision_of_two_free_atoms": 49.82}}, "where_the_energy_is_at_the_end_eV": {"the_motion_of_all_that_left": 0.27, "the_motion_of_all_that_stayed": 6.91, "potential_energy": 17.45, "taken_up_by_friction": 24.91, "lost_in_changes_of_electronic_state": 0.19, "lost_by_the_total's_error": 0.27}, "some_steps": {"columns": ["fs", "the projectile's depth, Å", "its kinetic energy, eV", "its nearest atom, Å", "the slab's kinetic energy, eV", "the potential energy, eV"], "rows": [[0.8, -2.55, 50.01, "Cl 3.66", 0.0, -0.01], [5.0, -1.9, 49.93, "Cl 3.01", 0.0, 0.08], [9.2, -1.25, 48.82, "Cl 2.37", 0.01, 1.17], [13.5, -0.61, 41.54, "Cl 1.76", 0.37, 8.06], [18.8, 0.01, 14.15, "Cl 1.36", 10.63, 25.44], [20.1, 0.1, 8.46, "Cl 1.39", 17.58, 24.08], [35.3, 0.36, 3.29, "Cl 3.03", 42.56, 4.12], [52.4, 0.46, 2.17, "Cl 2.48", 31.99, 15.8], [123.2, 0.13, 0.35, "Cl 2.94", 19.52, 28.13], [206.6, -0.74, 0.3, "Cl 3.62", 11.66, 25.15], [290.3, -1.68, 0.29, "Cl 3.89", 10.28, 21.84], [374.3, -2.6, 0.29, "Cl 3.82", 8.72, 20.2], [416.3, null, null, null, 8.82, 18.82], [500.3, null, null, null, 6.67, 18.54]]}}, "the_hardest_collision": {"about": "The step with the greatest force on the projectile, before anything had left. Its potential energy counts from the slab at rest and the projectile far away, and is a single point in each method on r²SCAN's structures. ", "fs": 18.8, "depth_Å": 0.01, "nearest_atom": "Cl", "distance_Å": 1.36, "r²SCAN_force_eV_per_Å": 72.4, "the_projectile's_kinetic_energy_eV": 14.15, "potential_energy_eV": {"r²SCAN": 25.44, "r²SCAN+rVV10": 25.3, "PBEsol": 24.32, "RPBE": 25.46}, "the_methods'_spread": "1.14 eV, which is 2% of the impact's energy"}, "afterwards": {"about": "The slab was relaxed in r²SCAN to forces of 0.04 eV/Å, which can leave a few tenths of an eV of strain. The lasting energy is that of this slab, and of each atom or group that was taken out, relaxed and at rest, over the untouched slab's and the free projectile's. The other methods' are single points on r²SCAN's structures. One k-point couples the damage to its periodic images, so each method's value includes +0.73 eV, by which a shifted 2×2 mesh changes r²SCAN's on the same structures.", "lasting_energy_eV (negative is downhill)": {"r²SCAN": 11.27, "r²SCAN+rVV10": 11.08, "PBEsol": 9.36, "RPBE": 10.64}, "methods_on_its_sign": "they agree", "starting_places_with_no_like_atom_within_1_Å": "3 Si and 1 Cl", "net_moment_before_and_after_μB": [0.0, 2.0], "the_furthest_moves_of_over_1_Å": ["Cl from 0.22 -0.19 -1.09 to 3.94 -4.03 -7.33", "Si from -4.96 5.37 -8.30 to -2.03 2.40 -10.59", "Si from 4.54 -4.07 -7.01 to 6.89 -4.84 -7.29", "Si from -3.58 3.96 -6.99 to -4.53 3.86 -7.65"]}, "starting_structure": {"about": "36 atoms at and beneath the first contact, relaxed in r²SCAN. All places are in Cartesian Å, with x and y from the aim, and z from the host's top. The line of flight crosses x = y = 0 at z = 0.00.", "cell": [[10.872, 10.872, 0.0], [-10.872, 10.872, 0.0], [0.0, 0.0, 29.7]], "r²SCAN_gap_on_these_k-points_eV": 1.4, "atoms": ["Cl 3.01 -5.41 1.03", "Cl 3.01 5.46 1.03", "Cl -5.36 3.33 0.64", "Cl 5.51 3.33 0.64", "Cl 1.83 2.76 -0.66", "Cl -2.26 2.71 -1.07", "Cl 2.83 -2.52 -1.08", "Cl 0.22 -0.19 -1.09", "Cl -4.03 -0.98 -1.21", "Cl -0.10 -5.01 -1.24", "Cl -0.10 5.86 -1.24", "Cl 4.55 1.17 -1.95", "Cl -6.32 1.17 -1.95", "Si 4.13 5.09 -2.31", "Cl -3.67 -4.63 -2.42", "Si 2.27 3.55 -2.52", "Si -5.00 -0.16 -2.82", "Si 5.87 -0.16 -2.82", "Si 3.42 -3.45 -2.83", "Si 0.05 0.60 -2.99", "Si -1.79 2.15 -3.00", "Cl -1.68 -2.45 -3.03", "Si 0.57 5.09 -3.03", "Si 0.57 -5.78 -3.03", "Si 1.89 1.63 -4.05", "Si 4.54 -1.66 -4.06", "Si -3.58 1.18 -4.17", "Si 1.75 -4.18 -4.27", "Si -0.98 3.94 -4.30", "Si -0.72 -1.19 -4.34", "Si 3.21 -0.02 -5.31", "Si 0.53 -2.70 -5.61", "Si 0.50 2.70 -5.64", "Si -2.26 -0.06 -5.67", "Si 1.92 -1.32 -6.88", "Si -0.86 1.32 -6.97"]}, "run_times": ["r²SCAN relaxation in VASP (200 atoms): 1,520 s on 32 vCPUs (AMD EPYC).", "single points of a free atom or molecule in VASP, in several spin states (r²SCAN) (1 atoms): 32 s on 16 vCPUs (AMD EPYC).", "a leg of a r²SCAN trajectory in VASP, 9 runs (201 atoms): 6,841 to 7,660 s each on 32 vCPUs (AMD EPYC, Intel Xeon).", "single points in VASP (r²SCAN, r²SCAN+rVV10, PBEsol, RPBE), 3 runs (200 to 201 atoms): 760 to 1,620 s each on 32 vCPUs (AMD EPYC, Intel Xeon).", "single points of a free atom or molecule in VASP, in several spin states (r²SCAN, r²SCAN+rVV10, PBEsol, RPBE) (1 atoms): 54 s on 16 vCPUs (AMD EPYC).", "r²SCAN relaxation in VASP, after an impact (200 atoms): 4,128 s on 32 vCPUs (AMD EPYC).", "single point in VASP (r²SCAN), 2 runs (200 atoms): 723 to 1,847 s each on 32 vCPUs (Intel Xeon).", "r²SCAN single point in VASP, with Bader's charges by critic2 (200 atoms): 354 s on 32 vCPUs (Intel Xeon)."]}